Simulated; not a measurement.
{"series": "Local modes of La_Zr–N_O in Hf₀.₅Zr₀.₅O₂ in hafnia's polar orthorhombic form, with Hf and Zr in alternate (001) planes, by charge", "what_changes": "the charge", "about": "These values are gathered from the members' own records, and the series may have further members that aren't given here. A pair of members is compared in the methods that have both. The methods disagree on it if two put it in opposite orders, each by more than any stated margin, and it's otherwise too close to tell if one is within that margin. Signs are counted likewise. A percentage is null where the mean size is within the margin. Agreement between methods doesn't show that they're right.", "quantities": [{"quantity": "the harmonic wavenumber of the highest local vibrational mode of the defect's light atoms and their neighbours, in cm⁻¹", "methods_and_checks": ["Plane-wave PAW DFT in VASP, by finite displacements, in cells of 64 to 224 sites. Each method relaxes the defect itself, on one fixed lattice. A mode counts as local only outside the host's phonon bands, so a defect with none may still vibrate faster than one whose mode lies in a gap between them. Another method's value is for the mode that is highest in r²SCAN, though it may not be that method's own highest. It's r²SCAN's value times their ratio, which may be from a smaller cell or fewer k-points. A small v is a vacancy. For modes of heavier atoms, r²SCAN passed a check against 45 measured lines in semiconductors, with none in an oxide. It found no mode for one. Its harmonic values of the rest were 2.0% off on average and 9% at worst, and its changes between defects in one host were 8% off, with the right sign in 269 of the 270 that were over 3%. HSE06 was about 2% off, and PBEsol and RPBE 3 to 4% too low."], "members": [{"member": "0", "note": "In r²SCAN it lies 2% above the host's phonon bands, but so near them that the longest longitudinal optical waves, which the cell lacks, may reach it. The light atom with the largest share is N (53%), which is nearest to O at 1.53 Å and Zr at 2.12 Å.", "r²SCAN": 799.0, "HSE06": 858.0, "PBEsol": 805.0, "RPBE": 772.0}, {"member": "+2", "note": "In r²SCAN it lies 19% above the host's phonon bands. The light atom with the largest share is N (65%), which is nearest to O at 1.47 Å and O at 1.47 Å.", "r²SCAN": 936.0, "HSE06": 998.0, "PBEsol": 935.0, "RPBE": 912.0}], "agreement": {"margin": 10.0, "all methods": {"on_each_member's_sign": {"agree": 2, "disagree": 0}, "on_each_pair's_order": {"agree": 1, "disagree": 0}}, "HSE06 against r²SCAN": {"on_each_member's_sign": {"agree": 2, "disagree": 0}, "on_each_pair's_order": {"agree": 1, "disagree": 0}, "mean_difference": 60.5, "mean_absolute_difference_as_percent_of_the_mean_size": 7.0, "mean_absolute_difference_in_changes_between_members_as_percent_of_their_mean_size": 2.2}, "PBEsol against r²SCAN": {"on_each_member's_sign": {"agree": 2, "disagree": 0}, "on_each_pair's_order": {"agree": 1, "disagree": 0}, "mean_difference": 2.5, "mean_absolute_difference_as_percent_of_the_mean_size": 0.4, "mean_absolute_difference_in_changes_between_members_as_percent_of_their_mean_size": 5.1}, "RPBE against r²SCAN": {"on_each_member's_sign": {"agree": 2, "disagree": 0}, "on_each_pair's_order": {"agree": 1, "disagree": 0}, "mean_difference": -25.5, "mean_absolute_difference_as_percent_of_the_mean_size": 2.9, "mean_absolute_difference_in_changes_between_members_as_percent_of_their_mean_size": 2.2}}}]}